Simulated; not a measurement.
{"material": "Fm-3m LaS(100) on Pnma LaYO₃(100)", "family": "metals on semiconductors and insulators", "design": {"substrate": "LaYO3", "film": "LaS", "fit": 1}, "method": "One abrupt interface between two stoichiometric slabs in vacuum, at 0 K, with the film strained to the substrate. Indices are on the axes of each space group's standard setting. Each crystal was relaxed beforehand in r²SCAN+rVV10 in VASP. The learned potential PET-MAD ranked its faces and endings, and with D3 chose the arrangement, and but for magnetic metals and some other magnets set the film's thinning and inner displacements and each slab's far face, which DFT holds as they are. r²SCAN+rVV10 in our DFT code (PAW, 480 eV, dipole correction) relaxed up to 6 Å on each side of the interface, and the same atoms of each slab alone, for up to three pairs of endings. The values are those of the pair with the highest work of separation less the cost of its two cuts, which is the potential's less what the bare slabs gain in DFT. Band edges are those of the unstrained bulk crystals in HSE06, plus any spin–orbit shift from r²SCAN in VASP, lined up by the atoms' potentials in each slab's middle, and followed to the interface along any field there.", "check_against_measurements": {"summary": "The barriers were compared with published measurements on 249 pairs, whatever face was measured and with a pair's two barriers related by its measured gap, and were 0.45 eV off for electrons and 0.53 for holes (root mean square), with the largest misses on wide gaps. Their differences between two substrates under one metal beat predicting none, though for electrons only narrowly without the gaps of over 5 eV, but those between two metals on one substrate didn't: they were 0.44 eV off against 0.38, though 70% of those measured at 0.2 eV or more had the right sign. The works were compared with those of 62 pairs, mostly from liquid drops on ceramics or glass and then raised by 28% (the median by which the solid metals' calculated surface energies exceed their liquids' measured surface tensions), and were 0.76 J/m² too high on average, most of all on nitrides, SiC and diamond, and their differences were worse than predicting none (1.04 against 0.54 J/m²). The dipole is unchecked. Where two metals' barriers were calculated to differ by 0.65 eV or more, the measured difference was typically a third of that, so a ranking of metals is the calculation's, and may not hold in real contacts. The 25 electron barriers that were calculated at 0.6 eV or less, with 1.5 eV or more for holes, were 0.5 eV too low on average. About a fifth of the library was added after this comparison: most of its magnets, ordered alloys and semimetals, every crystal of over 24 atoms, and those with Pr, Nd or a noble gas. Eleven electron barriers with those metals, seven of them Cr's, were then 0.77 eV off, or 0.43 without Cr on BN, which was 2.2 eV too low. Three more were stopped unfinished.", "properties": {"electron barrier": {"bar": "missed, with an error in a change of substrate of 0.63 eV, against a bar of 0.40 and 1.31 for predicting no change", "least_change_taken_as_resolved": "0.65 eV"}, "hole barrier": {"bar": "missed, with an error in a change of substrate of 0.80 eV, against a bar of 0.40 and 1.71 for predicting no change", "least_change_taken_as_resolved": "0.8 eV"}}, "failed": {"a barrier's change between two metals on one substrate": "an error of 0.44 eV, against a bar of 0.40 and 0.38 for predicting no change", "work of separation": "an error in a change of 1.04 J/m², against a bar of 0.45 and 0.54 for predicting no change"}}, "warnings": ["Nothing tests how far the two crystals would react in time, or whether this interface could be grown. Other faces, endings or oxygen contents can give very different values."], "caution": "Some of these results are doubtful; see the notes after them.", "substrate": {"formula": "LaYO3", "space_group": "Pnma", "lattice_lengths_A": [6.075, 8.487, 5.868], "face": "(100)", "cells_in_the_ending": 1, "outer_planes_before_relaxing": "O₂, LaO at 0.8 Å, Y₂ at 1.2 Å, LaO at 1.5 Å", "on_the_relaxed_bare_face": "each element's outermost atom lies at a depth of 0.0 Å for O, 0.6 Å for La and 0.8 Å for Y", "hse06_gap_eV": 6.36, "r2scan_rvv10_gap_without_spin_orbit_coupling_eV": 4.99, "spin_orbit_coupling_included": true, "bare_ionisation_energy_eV": 6.53, "bare_electron_affinity_eV": 0.17}, "film": {"formula": "LaS", "space_group": "Fm-3m", "lattice_lengths_A": [5.866, 5.866, 5.866], "face": "(100)", "cells_in_the_ending": 1, "outer_planes_before_relaxing": "LaS, LaS at 2.9 Å", "on_the_relaxed_bare_face": "each element's outermost atom lies at a depth of 0.0 Å for S and 0.3 Å for La", "note": "The lattice lengths are the unstrained crystal's, and the bare levels the strained film's.", "bare_work_function_eV": 2.01}, "fit": "6 cells of LaS(100) on 2 of LaYO₃(100), with [001] along [001], in 99.6 Å² and 168 atoms; the film is strained by +0.0% and −3.5% in the plane and +0.7% along its normal", "values": {"electron_barrier_eV": 1.75, "hole_barrier_eV": 4.61, "work_of_separation_J_per_m2": 0.98, "shortest_distance_across_A": 2.36, "interface_dipole_eV": 0.09}, "standard_errors": {}, "definitions": {"electron_barrier_eV": "The substrate's conduction edge less the Fermi level.", "hole_barrier_eV": "The Fermi level less the substrate's valence edge.", "work_of_separation_J_per_m2": "The energy to part the interface into two relaxed slabs, with the film still strained.", "shortest_distance_across_A": "The shortest distance between an atom of the substrate and one of the film.", "interface_dipole_eV": "How far joining raises the film's levels against the substrate's, from where a common vacuum level puts them."}, "search": ["the learned potential PET-MAD, with D3's dispersion, relaxed 32 placings, and has a work of separation of 1.09 J/m² for this one", "LaYO₃ ends, before relaxing and in one cell of its face, in O₂, LaO at 0.8 Å, Y₂ at 1.2 Å, LaO at 1.5 Å", "LaS ends, before relaxing and in one cell of its face, in LaS, LaS at 2.9 Å"], "other_endings": [], "bonding": "shortest distance across 2.36 Å (La–O, the film's atom first); contacts within 1.17 times their covalent radii and 0.7 Å of both atoms' shortest: La–O 5.0 per nm² at 2.36–2.79 Å, S–La 2.0 per nm² at 2.95–3.21 Å, S–Y 2.0 per nm² at 3.12–3.13 Å, La–La 1.0 per nm² at 3.52 Å", "structure": {"cell_A": [[5.868, 0.0, 0.0], [0.0, 16.974, 0.0], [0.0, 0.0, 43.2]], "symbols": "O O O La Y Y La O O O O O O La Y Y La O O O O O O La Y Y La O O O O O O La Y Y La O O O O O O La Y Y La O O O O O O La Y Y La O O O O O O La Y Y La O O O O O O La Y Y La O O O O O O La Y Y La O O O O O O La Y Y La O O O O O O La Y Y La O O O O O O La Y Y La O O O La S La S La S La S La S La S La S La S La S La S La S La S La S La S La S La S La S La S La S La S La S La S La S La S", "substrate_atoms": 120, "positions_from_the_learned_potential_A": [[5.12, 4.11, 7.53], [5.12, 0.13, 7.53], [2.28, 2.12, 8.0], [5.82, 6.36, 8.18], [3.1, 0.1, 8.39], [3.1, 4.14, 8.39], [0.06, 2.12, 8.48], [3.57, 6.36, 8.6], [1.27, 4.88, 9.55], [1.27, 7.86, 9.55], [4.01, 3.69, 10.26], [4.01, 0.55, 10.26], [0.77, 2.12, 10.94], [2.8, 6.37, 11.02], [0.03, 0.01, 11.34], [0.03, 4.23, 11.34], [3.02, 2.12, 11.7], [5.15, 6.37, 11.64], [1.81, 4.83, 12.55], [1.81, 7.9, 12.55], [4.74, 3.66, 13.23], [4.74, 0.59, 13.23], [2.17, 2.12, 14.04], [0.09, 6.37, 14.1], [2.93, 0.0, 14.41], [2.93, 4.24, 14.41], [5.77, 2.12, 14.71], [3.7, 6.37, 14.77], [1.13, 4.83, 15.58], [1.13, 7.9, 15.58], [4.06, 3.66, 16.27], [4.06, 0.59, 16.27], [0.76, 2.12, 17.08], [2.84, 6.37, 17.14], [0.0, 0.0, 17.44], [0.0, 4.24, 17.44], [3.03, 2.12, 17.75], [5.1, 6.37, 17.81], [1.81, 4.83, 18.62], [1.81, 7.9, 18.62], [4.74, 3.66, 19.3], [4.74, 0.59, 19.3], [2.24, 2.12, 20.14], [0.09, 6.41, 20.12], [2.93, 16.97, 20.44], [2.92, 4.25, 20.45], [0.01, 2.13, 20.6], [3.69, 6.33, 20.87], [0.92, 4.68, 21.48], [1.23, 7.84, 21.78], [3.65, 3.78, 22.56], [3.65, 0.47, 22.56], [0.35, 2.12, 23.03], [2.82, 6.22, 23.19], [5.65, 16.88, 23.27], [5.65, 4.34, 23.27], [2.46, 2.13, 23.83], [5.06, 6.41, 23.7], [1.56, 4.52, 24.48], [2.49, 8.21, 24.39], [5.12, 12.59, 7.53], [5.12, 8.62, 7.53], [2.28, 10.61, 8.0], [5.82, 14.85, 8.18], [3.1, 8.58, 8.39], [3.1, 12.63, 8.39], [0.06, 10.61, 8.48], [3.57, 14.85, 8.6], [1.27, 13.36, 9.55], [1.27, 16.34, 9.55], [4.01, 12.18, 10.26], [4.01, 9.03, 10.26], [0.77, 10.61, 10.94], [2.8, 14.85, 11.02], [0.03, 8.5, 11.34], [0.03, 12.72, 11.34], [3.02, 10.61, 11.7], [5.15, 14.85, 11.64], [1.81, 13.32, 12.55], [1.81, 16.39, 12.55], [4.74, 12.14, 13.23], [4.74, 9.07, 13.23], [2.17, 10.61, 14.04], [0.09, 14.85, 14.1], [2.93, 8.49, 14.41], [2.93, 12.73, 14.41], [5.77, 10.61, 14.71], [3.7, 14.85, 14.77], [1.13, 13.32, 15.58], [1.13, 16.39, 15.58], [4.06, 12.14, 16.27], [4.06, 9.07, 16.27], [0.76, 10.61, 17.08], [2.84, 14.85, 17.14], [0.0, 8.49, 17.44], [0.0, 12.73, 17.44], [3.03, 10.61, 17.75], [5.1, 14.85, 17.81], [1.81, 13.32, 18.62], [1.81, 16.39, 18.62], [4.74, 12.14, 19.3], [4.74, 9.07, 19.3], [2.24, 10.61, 20.4], [0.09, 14.81, 20.11], [2.98, 8.47, 20.51], [2.98, 12.75, 20.51], [5.73, 10.61, 20.78], [3.69, 14.88, 20.86], [1.23, 13.38, 21.77], [0.93, 16.52, 21.49], [4.4, 12.06, 22.27], [4.4, 9.15, 22.27], [0.6, 10.61, 24.08], [2.8, 15.01, 23.18], [0.19, 8.35, 23.62], [0.18, 12.87, 23.62], [3.1, 10.61, 23.69], [5.05, 14.81, 23.71], [2.48, 13.02, 24.39], [1.56, 16.7, 24.48], [3.71, 16.28, 35.41], [0.78, 16.28, 35.67], [0.78, 16.28, 32.6], [3.71, 16.28, 32.59], [3.79, 16.27, 29.68], [0.86, 16.27, 29.65], [1.0, 16.3, 26.69], [3.95, 16.3, 26.59], [3.71, 4.96, 35.41], [0.78, 4.96, 35.67], [0.78, 4.96, 32.6], [3.71, 4.96, 32.59], [3.79, 4.97, 29.67], [0.85, 4.97, 29.64], [1.0, 4.94, 26.69], [3.94, 4.94, 26.58], [0.78, 2.14, 35.41], [3.71, 2.14, 35.67], [3.72, 2.13, 32.6], [0.78, 2.13, 32.59], [0.92, 2.13, 29.72], [3.84, 2.13, 29.79], [4.07, 2.14, 27.07], [1.13, 2.13, 26.72], [3.71, 10.62, 35.41], [0.78, 10.62, 35.67], [0.78, 10.62, 32.6], [3.71, 10.62, 32.59], [3.62, 10.62, 29.65], [0.68, 10.62, 29.61], [0.55, 10.62, 26.67], [3.5, 10.62, 26.64], [0.78, 7.79, 35.41], [3.71, 7.79, 35.67], [3.72, 7.79, 32.6], [0.78, 7.79, 32.59], [0.72, 7.8, 29.67], [3.64, 7.8, 29.57], [3.46, 7.8, 26.57], [0.49, 7.79, 26.67], [0.78, 13.45, 35.41], [3.71, 13.45, 35.67], [3.72, 13.45, 32.6], [0.78, 13.45, 32.59], [0.72, 13.44, 29.68], [3.64, 13.45, 29.57], [3.46, 13.44, 26.55], [0.49, 13.45, 26.68]], "relaxed_positions_A": [[5.12, 4.11, 7.53], [5.12, 0.13, 7.53], [2.28, 2.12, 8.0], [5.82, 6.36, 8.18], [3.1, 0.1, 8.39], [3.1, 4.14, 8.39], [0.06, 2.12, 8.48], [3.57, 6.36, 8.6], [1.27, 4.88, 9.55], [1.27, 7.86, 9.55], [4.01, 3.69, 10.26], [4.01, 0.55, 10.26], [0.77, 2.12, 10.94], [2.8, 6.37, 11.02], [0.03, 0.01, 11.34], [0.03, 4.23, 11.34], [3.02, 2.12, 11.7], [5.15, 6.37, 11.64], [1.81, 4.83, 12.55], [1.81, 7.9, 12.55], [4.74, 3.66, 13.23], [4.74, 0.59, 13.23], [2.17, 2.12, 14.04], [0.09, 6.37, 14.1], [2.93, 0.0, 14.41], [2.93, 4.24, 14.41], [5.77, 2.12, 14.71], [3.7, 6.37, 14.77], [1.13, 4.83, 15.58], [1.13, 7.9, 15.58], [4.06, 3.66, 16.27], [4.06, 0.59, 16.27], [0.76, 2.12, 17.08], [2.84, 6.37, 17.14], [0.0, 0.0, 17.44], [0.0, 4.24, 17.44], [3.03, 2.12, 17.75], [5.1, 6.37, 17.81], [1.81, 4.83, 18.62], [1.81, 7.9, 18.62], [4.74, 3.66, 19.3], [4.74, 0.59, 19.3], [2.21, 2.12, 20.09], [0.09, 6.43, 20.17], [2.92, 16.98, 20.46], [2.92, 4.24, 20.46], [-0.02, 2.12, 20.66], [3.67, 6.34, 20.82], [0.95, 4.7, 21.5], [1.21, 7.9, 21.74], [3.75, 3.73, 22.49], [3.75, 0.51, 22.49], [0.46, 2.12, 23.02], [2.86, 6.22, 23.19], [5.71, 16.91, 23.34], [5.71, 4.3, 23.34], [2.55, 2.12, 23.86], [5.11, 6.39, 23.67], [1.66, 4.52, 24.47], [2.46, 8.16, 24.37], [5.12, 12.59, 7.53], [5.12, 8.62, 7.53], [2.28, 10.61, 8.0], [5.82, 14.85, 8.18], [3.1, 8.58, 8.39], [3.1, 12.63, 8.39], [0.06, 10.61, 8.48], [3.57, 14.85, 8.6], [1.27, 13.36, 9.55], [1.27, 16.34, 9.55], [4.01, 12.18, 10.26], [4.01, 9.03, 10.26], [0.77, 10.61, 10.94], [2.8, 14.85, 11.02], [0.03, 8.5, 11.34], [0.03, 12.72, 11.34], [3.02, 10.61, 11.7], [5.15, 14.85, 11.64], [1.81, 13.32, 12.55], [1.81, 16.39, 12.55], [4.74, 12.14, 13.23], [4.74, 9.07, 13.23], [2.17, 10.61, 14.04], [0.09, 14.85, 14.1], [2.93, 8.49, 14.41], [2.93, 12.73, 14.41], [5.77, 10.61, 14.71], [3.7, 14.85, 14.77], [1.13, 13.32, 15.58], [1.13, 16.39, 15.58], [4.06, 12.14, 16.27], [4.06, 9.07, 16.27], [0.76, 10.61, 17.08], [2.84, 14.85, 17.14], [0.0, 8.49, 17.44], [0.0, 12.73, 17.44], [3.03, 10.61, 17.75], [5.1, 14.85, 17.81], [1.81, 13.32, 18.62], [1.81, 16.39, 18.62], [4.74, 12.14, 19.3], [4.74, 9.07, 19.3], [2.23, 10.61, 20.28], [0.09, 14.79, 20.17], [2.99, 8.5, 20.54], [2.99, 12.72, 20.54], [5.75, 10.61, 20.86], [3.67, 14.88, 20.82], [1.21, 13.32, 21.74], [0.95, 16.52, 21.5], [4.39, 12.08, 22.26], [4.39, 9.14, 22.26], [0.7, 10.61, 23.9], [2.86, 15.0, 23.19], [0.22, 8.36, 23.66], [0.22, 12.85, 23.66], [3.14, 10.61, 23.77], [5.1, 14.83, 23.68], [2.46, 13.06, 24.37], [1.66, 16.7, 24.47], [3.71, 16.28, 35.44], [0.78, 16.28, 35.7], [0.78, 16.28, 32.62], [3.71, 16.28, 32.62], [3.79, 16.27, 29.67], [0.85, 16.26, 29.67], [1.02, 16.3, 26.71], [3.96, 16.28, 26.64], [3.71, 4.96, 35.44], [0.78, 4.96, 35.7], [0.78, 4.96, 32.62], [3.71, 4.96, 32.62], [3.78, 4.96, 29.68], [0.85, 4.97, 29.67], [1.01, 4.93, 26.7], [3.95, 4.95, 26.65], [0.78, 2.13, 35.44], [3.71, 2.13, 35.7], [3.72, 2.13, 32.62], [0.78, 2.13, 32.62], [0.92, 2.13, 29.71], [3.85, 2.13, 29.79], [4.08, 2.13, 27.04], [1.16, 2.13, 26.76], [3.71, 10.62, 35.44], [0.78, 10.62, 35.7], [0.78, 10.62, 32.62], [3.71, 10.62, 32.62], [3.58, 10.62, 29.65], [0.64, 10.62, 29.64], [0.46, 10.62, 26.67], [3.38, 10.62, 26.71], [0.78, 7.79, 35.44], [3.71, 7.79, 35.7], [3.72, 7.79, 32.62], [0.78, 7.79, 32.62], [0.7, 7.8, 29.69], [3.63, 7.79, 29.61], [3.45, 7.8, 26.56], [0.51, 7.77, 26.72], [0.78, 13.45, 35.44], [3.71, 13.45, 35.7], [3.72, 13.45, 32.62], [0.78, 13.45, 32.62], [0.7, 13.44, 29.69], [3.63, 13.45, 29.61], [3.46, 13.43, 26.56], [0.51, 13.46, 26.72]], "largest_force_eV_per_A": 0.049}, "notes_on_the_results": {"known_limit": "Against measurements of liquid metals on crystals with a gap, this method's works of separation did worse than predicting no change. They are those of ideal, clean faces, and can be many times the measured ones, above all on diamond, SiC and nitrides. "}, "run_times": ["structure search with the learned potential PET-MAD and D3 (168 atoms): 322 s on 16 vCPUs (AMD EPYC).", "r²SCAN+rVV10 potentials and edges of a bulk crystal in our DFT code (20 atoms): 8 s on 16 vCPUs (AMD EPYC).", "HSE06 band edges of a bulk crystal in our DFT code (20 atoms): 29 s on 60 vCPUs (AMD EPYC).", "r²SCAN+rVV10 relaxation of a slab in our DFT code, 3 runs (48 to 168 atoms): 55 to 1,854 s each on 16 vCPUs (AMD EPYC, Intel Xeon).", "r²SCAN+rVV10 single point of a slab in our DFT code, 3 runs (48 to 168 atoms): 43 to 588 s each on 16 vCPUs (Intel Xeon)."]}